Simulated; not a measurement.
{"series": "Ru clusters on Co(0001)", "what_changes": "the number of atoms", "about": "These values are gathered from the members' own records, and the series may have further members that aren't given here. A pair of members is compared in the methods that have both. The methods disagree on it if two put it in opposite orders, each by more than any stated margin, and it's otherwise too close to tell if one is within that margin. Signs are counted likewise. A percentage is null where the mean size is within the margin. Agreement between methods doesn't show that they're right.", "quantities": [{"quantity": "binding of the last atom, against a lone adatom, in eV", "methods_and_checks": ["Slab DFT in our DFT code, on the lowest flat and heaped clusters that a search with learned potentials and DFT found. Each semilocal method relaxed those, and any hybrid's or VASP's values are single points. A positive binding is a gain. One that breaks or much stretches a bond of the slab counts as reacted, and is used only where no other was found, or where most clusters react. A cluster is heaped if an atom sits on top of others, or stands over 1.2 Å above one and clearly further from the slab, so an upright one counts. Any other is called flat, and can be tilted, puckered or even three-dimensional. Either may be a saddle. This method missed our own marks against measurements. In r²SCAN+rVV10, dimers' binding on metals had a median error of 47% (0.09 eV; always guessing the measured median gives 34%), too strong in 6 of 14, with the right sign in 10 of 11 changes over 0.1 eV. Lone atoms' binding, nearly all on metals, had a median error of 26% (0.53 eV; always guessing the measured median gives 15%), too strong in 21 of 26, with the right sign in 48 of 62 changes over 0.1 eV. Whether the flat cluster of six is the lower gave the observed wetting in 50 of 59 pairs, and wrongly said 'wets' in 9 and 'does not wet' in 0, while guessing that metals alone are wetted gets 50. No nitride, silica or passivated face was among these. The search can miss a form's lowest cluster, and the slab, its mesh or a sheet's cell can be too small. A search of twice the effort from another seed, on 25 random pairs whose surface mostly stays intact, ended over 0.1 eV lower for 8 of 129 structures and as much higher for 1 (by at most 1.2 eV, or 11% of that one's binding against free atoms). It found 6 forms that the first hadn't, and missed 3. With a denser mesh (and a metal one layer thicker) or a wider sheet, the binding per atom of 12 clusters of four against free atoms moved by at most 0.09 eV (2%). Heaped less flat moved by at most 0.11 eV (10% of its mean size), but for one case whose new search missed the lowest heap, by 2.0 eV."], "members": [{"member": "2 atoms", "RPBE": 0.33, "r²SCAN+rVV10": 0.27}, {"member": "3 atoms", "RPBE": 0.72, "r²SCAN+rVV10": 0.55}, {"member": "4 atoms", "RPBE": 1.2, "r²SCAN+rVV10": 0.73}, {"member": "5 atoms", "RPBE": 0.61, "r²SCAN+rVV10": 0.57}, {"member": "6 atoms", "note": "Its own record lists doubts.", "RPBE": 1.13, "r²SCAN+rVV10": 0.94}], "agreement": {"margin": 0.05, "r²SCAN+rVV10 against RPBE": {"on_each_member's_sign": {"agree": 5, "disagree": 0}, "on_each_pair's_order": {"agree": 8, "disagree": 1, "too_close_to_tell": 1}, "mean_difference": -0.186, "mean_absolute_difference_as_percent_of_the_mean_size": 23.3, "mean_absolute_difference_in_changes_between_members_as_percent_of_their_mean_size": 43.8}}}, {"quantity": "energy per atom over the bulk metal, in eV", "methods_and_checks": ["Slab DFT in our DFT code, on the lowest flat and heaped clusters that a search with learned potentials and DFT found. Each semilocal method relaxed those, and any hybrid's or VASP's values are single points. A positive binding is a gain. One that breaks or much stretches a bond of the slab counts as reacted, and is used only where no other was found, or where most clusters react. A cluster is heaped if an atom sits on top of others, or stands over 1.2 Å above one and clearly further from the slab, so an upright one counts. Any other is called flat, and can be tilted, puckered or even three-dimensional. Either may be a saddle. This method missed our own marks against measurements. In r²SCAN+rVV10, dimers' binding on metals had a median error of 47% (0.09 eV; always guessing the measured median gives 34%), too strong in 6 of 14, with the right sign in 10 of 11 changes over 0.1 eV. Lone atoms' binding, nearly all on metals, had a median error of 26% (0.53 eV; always guessing the measured median gives 15%), too strong in 21 of 26, with the right sign in 48 of 62 changes over 0.1 eV. Whether the flat cluster of six is the lower gave the observed wetting in 50 of 59 pairs, and wrongly said 'wets' in 9 and 'does not wet' in 0, while guessing that metals alone are wetted gets 50. No nitride, silica or passivated face was among these. The search can miss a form's lowest cluster, and the slab, its mesh or a sheet's cell can be too small. A search of twice the effort from another seed, on 25 random pairs whose surface mostly stays intact, ended over 0.1 eV lower for 8 of 129 structures and as much higher for 1 (by at most 1.2 eV, or 11% of that one's binding against free atoms). It found 6 forms that the first hadn't, and missed 3. With a denser mesh (and a metal one layer thicker) or a wider sheet, the binding per atom of 12 clusters of four against free atoms moved by at most 0.09 eV (2%). Heaped less flat moved by at most 0.11 eV (10% of its mean size), but for one case whose new search missed the lowest heap, by 2.0 eV."], "members": [{"member": "2 atoms", "RPBE": 1.63, "r²SCAN+rVV10": 1.61}, {"member": "3 atoms", "RPBE": 1.44, "r²SCAN+rVV10": 1.47}, {"member": "4 atoms", "RPBE": 1.23, "r²SCAN+rVV10": 1.36}, {"member": "5 atoms", "RPBE": 1.22, "r²SCAN+rVV10": 1.32}, {"member": "6 atoms", "note": "Its own record lists doubts.", "RPBE": 1.13, "r²SCAN+rVV10": 1.24}], "agreement": {"margin": 0.04, "r²SCAN+rVV10 against RPBE": {"on_each_member's_sign": {"agree": 5, "disagree": 0}, "on_each_pair's_order": {"agree": 9, "disagree": 0, "too_close_to_tell": 1}, "mean_difference": 0.07, "mean_absolute_difference_as_percent_of_the_mean_size": 5.9, "mean_absolute_difference_in_changes_between_members_as_percent_of_their_mean_size": 31.1}}}, {"quantity": "heaped less flat, for the whole cluster (positive if flat is lower), in eV", "methods_and_checks": ["Slab DFT in our DFT code, on the lowest flat and heaped clusters that a search with learned potentials and DFT found. Each semilocal method relaxed those, and any hybrid's or VASP's values are single points. A positive binding is a gain. One that breaks or much stretches a bond of the slab counts as reacted, and is used only where no other was found, or where most clusters react. A cluster is heaped if an atom sits on top of others, or stands over 1.2 Å above one and clearly further from the slab, so an upright one counts. Any other is called flat, and can be tilted, puckered or even three-dimensional. Either may be a saddle. This method missed our own marks against measurements. In r²SCAN+rVV10, dimers' binding on metals had a median error of 47% (0.09 eV; always guessing the measured median gives 34%), too strong in 6 of 14, with the right sign in 10 of 11 changes over 0.1 eV. Lone atoms' binding, nearly all on metals, had a median error of 26% (0.53 eV; always guessing the measured median gives 15%), too strong in 21 of 26, with the right sign in 48 of 62 changes over 0.1 eV. Whether the flat cluster of six is the lower gave the observed wetting in 50 of 59 pairs, and wrongly said 'wets' in 9 and 'does not wet' in 0, while guessing that metals alone are wetted gets 50. No nitride, silica or passivated face was among these. The search can miss a form's lowest cluster, and the slab, its mesh or a sheet's cell can be too small. A search of twice the effort from another seed, on 25 random pairs whose surface mostly stays intact, ended over 0.1 eV lower for 8 of 129 structures and as much higher for 1 (by at most 1.2 eV, or 11% of that one's binding against free atoms). It found 6 forms that the first hadn't, and missed 3. With a denser mesh (and a metal one layer thicker) or a wider sheet, the binding per atom of 12 clusters of four against free atoms moved by at most 0.09 eV (2%). Heaped less flat moved by at most 0.11 eV (10% of its mean size), but for one case whose new search missed the lowest heap, by 2.0 eV."], "members": [{"member": "4 atoms", "RPBE": 1.65, "r²SCAN+rVV10": 1.81}, {"member": "5 atoms", "RPBE": 0.61, "r²SCAN+rVV10": 1.07}, {"member": "6 atoms", "note": "Its own record lists doubts.", "RPBE": 0.94, "r²SCAN+rVV10": 1.21}], "agreement": {"margin": 0.05, "r²SCAN+rVV10 against RPBE": {"on_each_member's_sign": {"agree": 3, "disagree": 0}, "on_each_pair's_order": {"agree": 3, "disagree": 0}, "mean_difference": 0.297, "mean_absolute_difference_as_percent_of_the_mean_size": 27.8, "mean_absolute_difference_in_changes_between_members_as_percent_of_their_mean_size": 28.8}}}]}